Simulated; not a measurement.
{"film": "amorphous In–Ga–Zn oxide (In:Ga:Zn = 1:3:6)", "defect": "an oxygen vacancy", "series": "Oxygen vacancies in amorphous In–Ga–Zn oxide (In:Ga:Zn = 1:3:6), from site to site", "method": "Plane-wave PAW DFT in our DFT code, at the one k-point (¼, ¼, ¼) and at the film's own fixed lattice. r²SCAN found the structures, with the middle of a smooth cutoff at 330 eV in the searches and then at 540 eV. HSE06, DD-PBE0 and HISS are single points at those structures, at 510 eV. DD-PBE0 has 1/ε∞ = 0.288 of exact exchange, by the film's calculated ε∞, and HISS is a double range-separated hybrid. An even number of electrons was relaxed without spin, and then tested for a lower magnetic state in r²SCAN, but in the hybrids only at saddles with a narrow gap. \"HSE06, relaxed\" is no single point, but has each structure converged again in HSE06. At each charge DFT relaxed starting structures about the site, and for a full shell that stayed there a learned potential proposed more. The lowest form at the site was taken, which needn't be the lowest in the cell. Where hops were searched, it then settled, step by step, into any lower minimum that it reaches with its electrons kept, either over less than 0.2 eV or, if that minimum is no hop away, by a way no higher than its lowest hop. Values are for the settled form unless they say otherwise. A vacancy lies at that O site of the perfect film which is left over when all O are matched to those by the least movement, so it can move while trapped electrons stay on some of the same metals. An ionised one often settles at another site, and its main level then includes that move. Annealing, which wasn't done, would let an ionised one find lower sites and the glass close up further about it, and so raise its levels. A hop moves an O or H by over 1.5 Å to another site, or changes what an H is bonded to. It keeps any trapped electrons at every minimum and saddle on its way, and in r²SCAN has a barrier back of at least 0.15 eV. Its barrier is r²SCAN's highest saddle over the start, with no zero-point energy or correction for images. Where it has several, those within 0.1 eV of that one were tested too, and some lower ones, as where its prefactor is large. Its rate adds the waiting time over any of them that lengthens the wait by a quarter or more in some method. An untested one may still be the slowest. A rate is along that one way, and counts no time in any minimum but the start. A hop's end may fall further. A single hop may be undone, so these aren't the activation energies of diffusion. Climbing-image nudged elastic bands (NEBs) ran towards the likeliest neighbouring minima. A saddle was sought at each hump, and any that converged was relaxed down both sides, until saddles, or NEBs with no hump, joined the two ends, or a few rounds had run. The lowest hops found are given, with each sort of end in turn. Rates are from harmonic transition-state theory with quantum modes and no thermal expansion, times Skodje and Truhlar's tunnelling factor for a parabolic barrier. A prefactor is one saddle's rate divided by exp(−barrier/kT), so it includes the zero-point energy, which the barrier leaves out. Every method's rate has r²SCAN's prefactor, in which any other mode within 15 cm⁻¹ of zero counts as 15. The modes are the whole cell's, at the lower cutoff. Structures and charges are r²SCAN's. In, Ga and Zn count as bonded to O within 2.65, 2.35 and 2.5 Å, and to H within 2.45, 2.2 and 2.25. A bond to O is broken or made if it passes that by 0.15 Å on both sides. Coordinates are in Å from the O, the vacant site, the H or the middle of two H.", "film's_making": "The film is modelled by 8 cubic, periodic and stoichiometric cells of 154 atoms, with no surface and no hydrogen of their own. A learned potential cooled each from a melt, at 10 K/ps from 1,900 to 700 K, at no pressure. r²SCAN relaxed the cells to zero pressure, though a cube keeps a shear stress of about 1 GPa, and aged them: it put a vacancy (neutral, and +2) or a proton at each O, or a hydride beside each metal atom, relaxed, undid that and relaxed again, and kept any form that was over 0.04 eV lower with no O–O or metal–metal bond. A wider search can still find lower ones. A sputtered or ALD film isn't made so, and its structure may differ.", "known_errors": "At 34 sites r²SCAN's search was repeated with twice the effort and another seed. Of their 50 lowest barriers, 37 stayed within 0.05 eV. The rest moved by a median of 24%, and three several-fold, mostly as the defect began in another form. At the full cutoff and with opposite finite differences, 12 hops' r²SCAN prefactors moved by 0.08 of a decade (root mean square; 20%), but the harmonic approximation itself wasn't tested. Converged again in cells eight times as large, in r²SCAN at the lower cutoff, 61 barriers moved by 0.10 eV (root mean square; 12% of their mean), and most where the defect rearranges the film widely. Nine more had saddles whose filled level lay over r²SCAN's conduction edge or within 0.3 eV of it, and at least four of those ionised. Even with their electrons kept at the defect, the nine fell by 25% on average (17% in HSE06 at those structures), and two by over 75%. At the same structures, 31 r²SCAN barriers differed in VASP by 0.05 eV (root mean square; 6%). Against the RPA at the same structures, 36 barriers of defects with H were on average 12% lower in r²SCAN, and 7 to 8% in HSE06 and DD-PBE0, while HISS's scattered by 12%. For 24 of bare vacancies, the root mean square difference was 5% in HSE06 and DD-PBE0, 10% in r²SCAN and 14% in HISS. ", "lab_check": "We found no measured barrier or rate that is known to be this defect's, so these values are unchecked. Models of films' anneals and transistors' drift that were built on like calculations have missed their tests against measurements.", "cell": {"atoms": "In7 Ga21 Zn42 O84", "side_Å": 12.36, "film's_density_g/cm³": 5.44}, "site": "cell 5, site 100 (GaZn3), an O that was chosen at random, apart from its cell's others", "charges": [{"charge": "+2", "start": {"vacant_O_site_in_the_perfect_film": {"its_metals_(and_how_many_O_each_has)": "Ga at 1.94 Å (5 O), Zn at 2.04 Å (4 O), Zn at 2.19 Å (4 O), Zn at 2.22 Å (5 O)", "Bader_charge_e": -1.29, "electron's_potential_energy_over_the_mean_at_O_eV": 0.34}}, "search": "15 relaxations at neighbouring places, 35 NEBs and 35 saddles, after pooling with another search in this cell", "hops": [{"hop": "the vacancy moves", "saddles_on_the_way": 1, "film's_change": {"furthest_move": "O by 2.54 Å", "move_over_0.5_Å": "7 O, 3 Zn and 2 Ga", "bonds_broken": "1 Ga–O and 4 Zn–O", "bonds_made": "1 In–O, 2 Ga–O and 4 Zn–O"}, "saddle": {"its_unstable_mode_moves_most": "O", "moving_O's_metals": "Zn at 1.84 Å (3 O), Zn at 1.99 Å (4 O), Zn at 2.10 Å (5 O)", "atoms_within_3.5_Å_of_the_moving_O_xyz": "O 0.00 0.00 0.00; Zn 1.43 0.50 1.05; Zn 1.08 -1.44 -0.85; Zn -1.22 0.24 -1.69; O -1.84 -0.15 1.91; O -0.18 -1.32 -2.32; Ga -1.09 -1.83 1.68; Zn -0.91 1.66 2.19; O 2.45 -0.16 -1.80; O 2.07 -2.26 0.62; O 0.92 0.93 2.90; O -3.06 0.56 -0.81; O -0.32 -3.25 0.66; O 2.85 1.76 0.81; Ga 2.03 1.59 -2.34", "imaginary_wavenumber_cm⁻¹": 100}, "end": {"metals_about_the_emptied_site": "Ga2Zn"}, "end_over_the_start_eV": {"r²SCAN": 0.43, "HSE06": 0.5, "DD-PBE0": 0.55, "HISS": 0.75, "HSE06, relaxed": 0.5}, "barrier_eV": {"r²SCAN": 1.03, "HSE06": 1.09, "DD-PBE0": 1.14, "HISS": 1.36, "HSE06, relaxed": 1.09}, "barrier's_range_across_methods": {"eV": 0.33, "percent_of_their_mean": 29}, "zero-point_change_eV": -0.09, "rates": {"100 °C": {"prefactor_THz": 180.0, "log10_of_the_rate_per_second": {"r²SCAN": 0.3, "HSE06": -0.4, "DD-PBE0": -1.1, "HISS": -4.2, "HSE06, relaxed": -0.5}, "range_in_decades": 4.5}, "250 °C": {"prefactor_THz": 120.0, "log10_of_the_rate_per_second": {"r²SCAN": 4.1, "HSE06": 3.6, "DD-PBE0": 3.1, "HISS": 1.0, "HSE06, relaxed": 3.6}, "range_in_decades": 3.2}, "400 °C": {"prefactor_THz": 110.0, "log10_of_the_rate_per_second": {"r²SCAN": 6.3, "HSE06": 5.9, "DD-PBE0": 5.5, "HISS": 3.8, "HSE06, relaxed": 5.9}, "range_in_decades": 2.5}}}, {"hop": "the vacancy moves", "saddles_on_the_way": 5, "film's_change": {"furthest_move": "O by 2.31 Å", "move_over_0.5_Å": "10 O, 1 Ga and 4 Zn", "bonds_broken": "1 In–O, 1 Ga–O and 3 Zn–O", "bonds_made": "4 Ga–O and 7 Zn–O"}, "saddle": {"its_unstable_mode_moves_most": "O", "moving_O's_metals": "Zn at 1.86 Å (4 O), Zn at 1.88 Å (4 O), Ga at 2.22 Å (5 O)", "atoms_within_3.5_Å_of_the_moving_O_xyz": "O 0.00 0.00 0.00; Zn -1.62 0.91 -0.03; Zn 0.99 -0.96 1.29; Ga 1.65 1.47 -0.25; O 2.49 -0.15 0.34; Zn -0.11 0.10 -2.71; O 0.93 1.76 -1.90; O -1.76 0.80 -1.97; In -1.05 -2.58 -0.88; O -0.31 -2.03 2.20; O 1.43 -1.09 -2.77; O 1.17 2.98 0.84; Zn 2.82 -1.16 -1.41; O -1.43 3.08 -0.19", "imaginary_wavenumber_cm⁻¹": 185}, "end": {"metals_about_the_emptied_site": "InZn3"}, "end_over_the_start_eV": {"r²SCAN": 0.64, "HSE06": 0.76, "DD-PBE0": 0.82, "HISS": 1.09, "HSE06, relaxed": 0.75}, "barrier_eV": {"r²SCAN": 1.31, "HSE06": 1.49, "DD-PBE0": 1.57, "HISS": 1.88, "HSE06, relaxed": 1.49}, "barrier's_range_across_methods": {"eV": 0.57, "percent_of_their_mean": 37}, "zero-point_change_eV": -0.1, "rates": {"100 °C": {"prefactor_THz": 16.0, "log10_of_the_rate_per_second": {"r²SCAN": -4.5, "HSE06": -6.9, "DD-PBE0": -8.0, "HISS": -12.2, "HSE06, relaxed": -6.9}, "range_in_decades": 7.8}, "250 °C": {"prefactor_THz": 9.6, "log10_of_the_rate_per_second": {"r²SCAN": 0.4, "HSE06": -1.4, "DD-PBE0": -2.2, "HISS": -5.2, "HSE06, relaxed": -1.4}, "range_in_decades": 5.5}, "400 °C": {"prefactor_THz": 7.7, "log10_of_the_rate_per_second": {"r²SCAN": 3.1, "HSE06": 1.7, "DD-PBE0": 1.1, "HISS": -1.2, "HSE06, relaxed": 1.7}, "range_in_decades": 4.3}}}, {"hop": "the vacancy moves", "saddles_on_the_way": 9, "at_the_highest": "a rearrangement on the way", "film's_change": {"furthest_move": "O by 2.40 Å", "move_over_0.5_Å": "16 O, 6 Zn and 6 Ga", "bonds_broken": "5 Ga–O and 7 Zn–O", "bonds_made": "1 In–O, 6 Ga–O and 10 Zn–O"}, "saddle": {"its_unstable_mode_moves_most": "Zn", "moving_O's_metals": "Ga at 1.85 Å (4 O), Zn at 1.90 Å (3 O), Zn at 1.98 Å (4 O)", "atoms_within_3.5_Å_of_the_moving_O_xyz": "O 0.00 0.00 0.00; Ga 0.72 1.49 -0.84; Zn 1.35 -1.29 0.36; Zn -1.78 0.62 0.59; O 2.43 0.82 -0.90; O -2.71 -0.97 -0.11; O -0.01 2.89 0.13; Zn -0.23 -1.94 -2.51; O 0.27 1.87 -2.61; O -1.72 1.07 2.52; Ga -2.13 -2.67 0.12; O 1.35 -3.15 0.02; O -1.29 -2.75 1.71; O -2.81 2.02 -0.45", "imaginary_wavenumber_cm⁻¹": 34}, "end": {"metals_about_the_emptied_site": "GaZn3"}, "end_over_the_start_eV": {"r²SCAN": 1.4, "HSE06": 1.37, "DD-PBE0": 1.36, "HISS": 1.36, "HSE06, relaxed": 1.37}, "barrier_eV": {"r²SCAN": 1.69, "HSE06": 1.67, "DD-PBE0": 1.67, "HISS": 1.67, "HSE06, relaxed": 1.68}, "barrier's_range_across_methods": {"eV": 0.03, "percent_of_their_mean": 1}, "zero-point_change_eV": 0.01, "other_saddles_that_slow_it": [{"over_r²SCAN's_highest_eV": {"r²SCAN": -0.1, "HSE06": 0.0, "DD-PBE0": 0.05, "HISS": 0.22}, "imaginary_wavenumber_cm⁻¹": 78, "zero-point_change_eV": -0.08, "prefactor_THz": {"100 °C": 50.0, "250 °C": 37.0, "400 °C": 33.0}}, {"over_r²SCAN's_highest_eV": {"r²SCAN": -0.11, "HSE06": -0.05, "DD-PBE0": -0.02, "HISS": 0.06}, "imaginary_wavenumber_cm⁻¹": 53, "zero-point_change_eV": -0.04, "prefactor_THz": {"100 °C": 13.0, "250 °C": 11.0, "400 °C": 11.0}}], "rates": {"100 °C": {"prefactor_THz": 1.2, "log10_of_the_rate_per_second": {"r²SCAN": -10.8, "HSE06": -10.5, "DD-PBE0": -10.5, "HISS": -11.9, "HSE06, relaxed": -10.6}, "range_in_decades": 1.4}, "250 °C": {"prefactor_THz": 1.3, "log10_of_the_rate_per_second": {"r²SCAN": -4.2, "HSE06": -4.0, "DD-PBE0": -4.0, "HISS": -4.8, "HSE06, relaxed": -4.0}, "range_in_decades": 0.8}, "400 °C": {"prefactor_THz": 1.4, "log10_of_the_rate_per_second": {"r²SCAN": -0.5, "HSE06": -0.4, "DD-PBE0": -0.4, "HISS": -0.9, "HSE06, relaxed": -0.4}, "range_in_decades": 0.5}}, "notes": ["Its rates count the other saddles given too, while the barrier and the prefactor beside them are those of r²SCAN's highest alone. A height over it is from single points at both saddles, as the search left them, with spin tested only at a narrow gap. Relaxed HSE06 takes HSE06's."]}], "notes": ["The search ended while the defect was still finding lower forms, so few of this one's hops were tried."]}, {"charge": "0", "start": {"vacant_O_site_in_the_perfect_film": {"its_metals_(and_how_many_O_each_has)": "Ga at 1.94 Å (5 O), Zn at 2.04 Å (4 O), Zn at 2.19 Å (4 O), Zn at 2.22 Å (5 O)", "Bader_charge_e": -1.29, "electron's_potential_energy_over_the_mean_at_O_eV": 0.34}, "trapped_electrons": {"of_the_highest_filled_level": "Zn with 3 O has 19% (and gains 0.51 e), Zn with 3 O has 14% (and gains 0.32 e)", "closest_of_those_metals": "Zn–Zn at 2.43 Å, against 2.68 in the perfect film"}}, "search": "16 relaxations at neighbouring places, 14 NEBs and 15 saddles", "ionising": "It can give electrons to the conduction band. In r²SCAN the lowest such way found has its top 0.04 eV over the start. That is only an upper bound, and has no rate, since the band lies well over its true edge at this k-point.", "hops": "None with a converged saddle and its electrons trapped all the way was found within about 3.5 eV, which doesn't show that there is none."}], "note_on_the_runs": "A run of rough relaxations has up to four, with the time of all and the steps of the longest.", "run_times": ["rough r²SCAN relaxations of a search, in our DFT code, 8 runs (153 atoms): 234 to 457 s each on 8 vCPUs (AMD EPYC).", "rough r²SCAN bands, with their saddles and descents, in our DFT code, 49 runs (153 atoms): 108 to 1,547 s each on 8 vCPUs (AMD EPYC, AMD EPYC 9755).", "a rough r²SCAN saddle and its descents, in our DFT code (153 atoms): 586 s on 4 vCPUs (AMD EPYC 9755).", "r²SCAN saddle search and single point, in our DFT code, 4 runs (153 atoms): 269 to 505 s each on 8 vCPUs (AMD EPYC, Intel Xeon).", "single points in HSE06, DD-PBE0, HISS, with the search for lower states, in our DFT code, 2 runs (153 atoms): 35 to 36 s each on one H100.", "HSE06 saddle search and single point, in our DFT code (153 atoms): 23 s on one H100.", "r²SCAN relaxation and single point, in our DFT code, 3 runs (153 atoms): 260 to 380 s each on 8 vCPUs (AMD EPYC, AMD EPYC 9755).", "HSE06 relaxation and single point, in our DFT code (153 atoms): 20 s on one H100.", "the whole cell's rough r²SCAN force constants, by finite differences, in our DFT code, 4 runs (153 atoms): 132 to 139 s each on one H100.", "single points in HSE06, DD-PBE0, HISS, with the search for lower states, in our DFT code, 4 runs (153 atoms): 33 to 56 s each on one H200.", "HSE06 saddle search and single point, in our DFT code, 2 runs (153 atoms): 24 to 28 s each on one H200.", "HSE06 relaxation and single point, in our DFT code, 2 runs (153 atoms): 18 to 23 s each on one H200.", "the whole cell's rough r²SCAN force constants, by finite differences, in our DFT code, 2 runs (153 atoms): 123 to 124 s each on one H200.", "single points in r²SCAN, HSE06, DD-PBE0, HISS, with the search for lower states, in our DFT code, 3 runs (153 atoms): 40 to 43 s each on one H100."]}